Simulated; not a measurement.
{"material": "P-3m1 GeSb₄Te₇(0001) on Pnma BiF₃(100)", "family": "junctions of semiconductors and insulators", "design": {"substrate": "BiF3", "film": "GeSb4Te7", "fit": 1}, "method": "Our DFT code. r²SCAN+rVV10 with PAW at 480 eV and a dipole correction, on two stoichiometric slabs that meet at one interface, in vacuum. A metal's slab is about 12 Å thick, and another's about 18 to 22 Å, or less in the densest crystals. The learned potential PET-MAD, with D3, thins the strained film, relaxes each slab's far face, and searches the placings of a few stored endings. It moves a magnetic metal, and some other magnets, only as a whole, and those thin as a usual metal does. For up to three pairs of endings, DFT then relaxes up to 6 Å on each side of the interface, with the rest of the film rigid, and the same atoms of each slab alone. The values are those of the pair with the highest work of separation less the cost of its two cuts, which is the potential's less what the bare slabs gain in DFT. Band edges are the unstrained bulk crystals' in HSE06, plus spin–orbit shifts from r²SCAN in VASP where an element is as heavy as Cu (in a magnet, only with Se, Br, Te or I). They are lined up by the atoms' potentials in each slab's middle, and followed to the interface along any field there. Where a metal's carriers enter r²SCAN's own bands, they are read just behind the relaxed atoms. The crystals were relaxed once beforehand in VASP's r²SCAN+rVV10, and PET-MAD ranked their faces.", "check_against_measurements": {"summary": "The valence offsets were compared with published measurements on 103 pairs, whatever face was measured, and the conduction offsets on 40, many of them derived from measured gaps. They were 0.91 and 0.93 eV off (root mean square). Half of the valence offsets were within 0.38 eV, but 19 missed by over 1 eV, and the worst by 3.9 eV. Sorted afterwards, those with a face that is said to be made neutral by a partly filled plane, or with a warning of a field, did no better than predicting no change, and those with a gap of over 6 eV were about 1.2 eV off. The work and the dipole are unchecked. About a fifth of the library was added after this comparison: most of its magnets, ordered alloys and semimetals, every crystal of over 24 atoms, and those with Pr, Nd or a noble gas.", "properties": {"valence offset": {"bar": "missed, with a mean error in a change of 0.92 eV, against a bar of 0.35 and 1.76 for predicting no change", "least_change_taken_as_resolved": "0.95 eV"}, "conduction offset": {"bar": "missed, with a mean error in a change of 0.70 eV, against a bar of 0.35 and 1.42 for predicting no change", "least_change_taken_as_resolved": "0.95 eV"}}}, "no_result": "The band edges of bulk GeSb₄Te₇ couldn't be calculated, so no DFT was run on the interface. The electrons did not reach self-consistency.", "run_times": ["r²SCAN+rVV10 potentials and edges of a bulk crystal in our DFT code, 2 runs (12 to 16 atoms): 6 to 17 s each on 16 vCPUs (AMD EPYC).", "HSE06 band edges of a bulk crystal in our DFT code, 2 runs (12 to 16 atoms): 12 to 36 s each on 16 vCPUs (AMD EPYC, Intel Xeon).", "structure search with the learned potential PET-MAD and D3 (72 atoms): 397 s on 16 vCPUs (AMD EPYC)."]}